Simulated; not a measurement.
{"formula": "La2Sb5", "space_group": "P2_1/m", "property": "Bader charges", "method": {"name": "r²SCAN+rVV10, with Bader's analysis of the density", "program": "our DFT code", "known_error": "In our tests on over 100 crystals, our DFT code's and VASP's mean charges of an element differed by 0.01 e in the median, and by about 0.3 e at most, in perchlorates, where our DFT code's match a calculation with all the electrons."}, "notes": ["Sites are numbered by element in the order of the structure's list, and are given only where an element's atoms differ by 0.05 e or more.", "A Bader charge is not an oxidation state: in a salt it's usually smaller, and in an alloy it also counts how the atoms share the space.", "Our own script averages the atoms' charges, and gives any maximum of the density on a bond between two like atoms of a non-metal or metalloid to those atoms.", "Electrons between the atoms, as in an electride, count as an atom's unless the density has a maximum there.", "The values leave out spin–orbit coupling."], "caution": "The crystal's structure or ground state is in some doubt; see the notes after the results.", "structure": {"cell": {"a": 13.726, "b": 4.296, "c": 15.624, "beta": 102.99}, "sites": [["La", "2e", 0.0509, 0.25, 0.3723], ["La", "2e", 0.3344, 0.25, 0.5804], ["La", "2e", 0.3358, 0.25, 0.8539], ["La", "2e", 0.6125, 0.25, 0.7733], ["Sb", "2e", 0.0321, 0.25, 0.1267], ["Sb", "2e", 0.1389, 0.25, 0.6739], ["Sb", "2e", 0.2842, 0.25, 0.0521], ["Sb", "2e", 0.2943, 0.25, 0.3582], ["Sb", "2e", 0.5718, 0.25, 0.2629], ["Sb", "2e", 0.5771, 0.25, 0.5548], ["Sb", "2e", 0.582, 0.25, 0.9746], ["Sb", "2e", 0.8537, 0.25, 0.4725], ["Sb", "2e", 0.8538, 0.25, 0.1886], ["Sb", "2e", 0.8603, 0.25, 0.7676]], "relaxed_in": "r²SCAN+rVV10", "starting_structure": "a guess, made by putting other elements into another crystal's structure, and relaxing or resizing it with learned potentials"}, "values": {"mean_charges_e": {"La": 1.52, "Sb": -0.61}, "charges_of_unlike_sites_e": {"Sb1": 0.06, "Sb2": -0.38, "Sb3": -0.47, "Sb4": -0.56, "Sb5": -1.46, "Sb6": -0.54, "Sb7": -0.57, "Sb8": -1.1, "Sb9": -0.54, "Sb10": -0.5}, "mean_basin_volumes_Å3": {"La": 23.4, "Sb": 35.5}}, "ground_state": {"method": "r²SCAN+rVV10", "program": "our DFT code", "energy_above_hull_meV_per_atom": 0, "magnetic_order": "none"}, "notes_on_the_results": {"notes": ["The remaining notes are on the crystal's structure and ground state.", "The ground state's bands, in r²SCAN+rVV10, touch or overlap only slightly, and that functional can close a real gap."]}, "run_times": {"this_property": ["Our DFT code, r²SCAN+rVV10 single point with Bader charges (28 atoms, 108 k-points): 1.9 min on 16 vCPUs (Intel Xeon)."]}}